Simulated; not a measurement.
{"formula": "Zr2NiIr", "space_group": "Pmn2_1", "property": "orbital make-up of the electronic states", "method": {"name": "r²SCAN, with Löwdin's projections of the states", "program": "our DFT code", "known_error": "In our tests on 61 crystals, our DFT code and VASP agreed within 0.05 eV on a centre and 1 point on a share nine times in ten, but another choice of orbitals often changes a share by 10 to 60% of itself, and typically moves a centre by 0.1 eV, or by 0.3 for an early metal's d and 0.7 for a metal's p."}, "notes": ["Our DFT code projects the states on free atoms' orbitals, made orthogonal by Löwdin's method, and our own script averages over energy, so counts and shares are approximate.", "A shell's centre is the mean energy of the middle 80% of its filled states, over all its element's atoms, and its marks are the means around their 10% and 90% points. Its count includes its share of the bonds, so a formally empty shell has one too.", "Energies are from the Fermi level, and states are counted down to −12 eV, or −17 for Zr 4d. A shell may have gaps between its marks, so its centre is a mean and needn't be a level. Weight in a distant band can pull a mark far out, and the centre too.", "Densities of states are of both spins, and are converged to about 5%, except beside narrow peaks and in dips. Those at the Fermi level are averaged over about 0.1 eV, so beside a steep edge they take in its tail.", "The rest of the states lies in shells that aren't named, such as most elements' outer s, or in no orbital, as between the atoms. Most metals' empty p shells aren't projected on, so their neighbours' counts and shares take in part of that weight.", "These states are calculated without spin–orbit coupling, which would split Ir 5d."], "caution": "The crystal's structure or ground state is in some doubt; see the notes after the results.", "structure": {"cell": {"a": 4.258, "b": 6.341, "c": 5.228}, "sites": [["Zr", "2a", 0, 0.0678, 0], ["Zr", "2a", 0, 0.575, 0.2248], ["Ni", "2a", 0, 0.6995, 0.7047], ["Ir", "2a", 0, 0.213, 0.5095]], "relaxed_in": "r²SCAN", "starting_structure": "a guess, made by putting other elements into another crystal's structure, and relaxing or resizing it with learned potentials"}, "values": {"filled_shells": {"Zr 4d": {"electrons_per_atom": 3.0, "centre_eV": -2.55, "lower_mark_eV": -4.6, "upper_mark_eV": -0.4}, "Ni 3d": {"electrons_per_atom": 8.8, "centre_eV": -2.02, "lower_mark_eV": -3.5, "upper_mark_eV": -1.3}, "Ir 5d": {"electrons_per_atom": 8.0, "centre_eV": -3.29, "lower_mark_eV": -4.4, "upper_mark_eV": -1.5}}, "states_at_the_fermi_level_per_eV_per_atom": 0.84, "mean_states_per_eV_per_atom_in_ranges_from_the_fermi_level": {"−1.5 to 0 eV": 0.82, "−0.3 to 0 eV": 0.71, "0 to 0.3 eV": 0.73, "0 to 1.5 eV": 0.72}, "shares_at_the_fermi_level_percent": {"Zr 4d": 63, "Ni 3d": 12, "Ir 5d": 7, "the rest": 18}, "states_at_the_fermi_level_per_eV_per_atom_of_its_element": {"Zr 4d": 1.05, "Ni 3d": 0.42, "Ir 5d": 0.24}}, "ground_state": {"method": "r²SCAN", "program": "our DFT code", "energy_above_hull_meV_per_atom": 0, "magnetic_order": "none"}, "notes_on_the_results": {"notes": ["Within 1.5 eV of the Fermi level the density of states, per eV and atom and averaged over about 0.1 eV, is highest (2.21) at the lower end of that range. Within 1.5 eV of the Fermi level it is lowest (0.55) at +1.10 eV.", "The remaining notes are on the crystal's structure and ground state.", "Learned potentials relaxed some other structures of this formula and put them higher, and DFT didn't calculate them, so one may still be lower."]}, "run_times": {"this_property": ["Our DFT code, r²SCAN single point with density of states (8 atoms, 336 k-points, 2,288-point k-mesh for the density of states): 41 s on 16 vCPUs (AMD EPYC)."]}}